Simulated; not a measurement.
{"formula": "Cs3KPo2O6", "space_group": "P-3m1", "property": "band gap", "method": {"name": "HSE06, without phonons or spin–orbit coupling, but for the values that name the coupling", "program": "dft", "known_error": "In our tests on crystals other than halides to which it gave 4 to 6 eV, HSE06 missed 14 measured band gaps by 0.4 eV on average, nearly always too narrow, and 28 edges of absorption by as much, either way."}, "notes": ["The change that spin–orbit coupling makes to the gap is from HSE06 made self-consistent with it.", "The remaining notes are on the crystal's structure and ground state.", "Nearly all the compounds of Po from which the hull is built are copies of like elements' compounds, so a missing competing phase is likelier than usual."], "structure": {"cell": {"a": 6.632, "c": 7.8}, "sites": [["Cs", "1a", 0, 0, 0], ["Cs", "2d", "1/3", "2/3", 0.3683], ["K", "1b", 0, 0, 0.5], ["Po", "2d", "1/3", "2/3", 0.8376], ["O", "6i", 0.183, 0.817, 0.7178]], "relaxed_in": "r²SCAN+rVV10", "starting_structure": "a guess, made by putting other elements into another crystal's structure, with its cell estimated from like compounds, by learned potentials and a fit to DFT's volumes"}, "values": {"band_gap_eV": 4.31, "gap_type": "indirect", "valence_top_at": "A", "conduction_bottom_at": "K", "least_direct_gap_eV": 4.47, "least_direct_gap_at": "A", "band_gap_with_spin_orbit_eV": 4.28, "gap_type_with_spin_orbit": "indirect, but nearly direct", "least_direct_gap_with_spin_orbit_eV": 4.29}, "ground_state": {"method": "r²SCAN+rVV10", "program": "dft", "energy_above_hull_meV_per_atom": 22, "band_gap_eV": 3.44, "band_gap_with_spin_orbit_eV": 3.41, "magnetic_order": "none"}, "run_times": {"this_property": ["HSE06 single point with band energies (12 atoms, 18 k-points, bands at 3 k-points): 15 s on 16 vCPUs (Intel Xeon).", "HSE06 single point (12 atoms, 18 k-points): 17 s on 16 vCPUs (Intel Xeon).", "HSE06+SOC single point (12 atoms, 18 k-points): 82 s on 16 vCPUs (AMD EPYC).", "Together these used 30 vCPU-minutes."]}}